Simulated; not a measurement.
{"material": "Pmn2₁ Cu₂HgSiSe₄(010) on I4/mmm Ca₄P₂O(101)", "family": "junctions of semiconductors and insulators", "design": {"substrate": "Ca4P2O", "film": "Cu2HgSiSe4", "fit": 1}, "method": "One abrupt interface between two stoichiometric slabs in vacuum, at 0 K, with the film strained to the substrate. Indices are on the axes of each space group's standard setting. Each crystal was relaxed beforehand in r²SCAN+rVV10 in VASP. The learned potential PET-MAD ranked its faces and endings, and with D3 chose the arrangement, and but for magnetic metals and some other magnets set the film's thinning and inner displacements and each slab's far face, which DFT holds as they are. r²SCAN+rVV10 in our DFT code (PAW, 480 eV, dipole correction) relaxed up to 6 Å on each side of the interface, and the same atoms of each slab alone, for up to three pairs of endings. The values are those of the pair with the highest work of separation less the cost of its two cuts, which is the potential's less what the bare slabs gain in DFT. Band edges are those of the unstrained bulk crystals in HSE06, plus any spin–orbit shift from r²SCAN in VASP, lined up by the atoms' potentials in each slab's middle, and followed to the interface along any field there.", "check_against_measurements": {"summary": "The valence offsets were compared with published measurements on 103 pairs, whatever face was measured, and the conduction offsets on 40, many of them derived from measured gaps. They were 0.91 and 0.93 eV off (root mean square). Half of the valence offsets were within 0.38 eV, but 19 missed by over 1 eV, and the worst by 3.9 eV. Sorted afterwards, those with a face that is said to be made neutral by a partly filled plane, or with a warning of a field, did no better than predicting no change, and those with a gap of over 6 eV were about 1.2 eV off. The work and the dipole are unchecked. About a fifth of the library was added after this comparison: most of its magnets, ordered alloys and semimetals, every crystal of over 24 atoms, and those with Pr, Nd or a noble gas.", "properties": {"valence offset": {"bar": "missed, with a mean error in a change of 0.92 eV, against a bar of 0.35 and 1.76 for predicting no change", "least_change_taken_as_resolved": "0.95 eV"}, "conduction offset": {"bar": "missed, with a mean error in a change of 0.70 eV, against a bar of 0.35 and 1.42 for predicting no change", "least_change_taken_as_resolved": "0.95 eV"}}}, "known_limit": "Our DFT code often warns that a k-mesh, which is shifted off Γ, lacks the crystal's symmetry. For 107 bulk crystals with that warning, the HSE06 gaps were within 0.1 eV of VASP's. Its effect on the slabs is untested.", "warnings": ["Spin–orbit coupling may close or invert Cu₂HgSiSe₄'s gap, which these edges don't allow for, so they may be out by a few tenths of an eV.", "Nothing tests how far the two crystals would react in time, or whether this interface could be grown. Other faces, endings or oxygen contents can give very different values."], "caution": "Some of these results are doubtful; see the notes after them.", "substrate": {"formula": "Ca4P2O", "space_group": "I4/mmm", "lattice_lengths_A": [4.483, 4.483, 15.008], "face": "(101)", "cells_in_the_ending": 1, "outer_planes_before_relaxing": "Ca, P at 0.8 Å, Ca at 1.4 Å, P at 2.0 Å", "on_the_relaxed_bare_face": "each element's outermost atom lies at a depth of 0.0 Å for Ca, 0.5 Å for P and 2.9 Å for O", "hse06_gap_eV": 2.04, "r2scan_rvv10_gap_without_spin_orbit_coupling_eV": 1.58, "spin_orbit_coupling_included": false, "bare_ionisation_energy_eV": 3.34, "bare_electron_affinity_eV": 1.3}, "film": {"formula": "Cu2HgSiSe4", "space_group": "Pmn2_1", "lattice_lengths_A": [8.003, 6.772, 6.574], "face": "(010)", "cells_in_the_ending": 1, "outer_planes_before_relaxing": "Cu₂Se₂, SiSe at 1.0 Å, HgSe at 1.3 Å", "on_the_relaxed_bare_face": "each element's outermost atom lies at a depth of 0.0 Å for Se, 0.9 Å for Cu, 1.1 Å for Si and 1.4 Å for Hg", "note": "The lattice lengths are the unstrained crystal's, and the bare levels the strained film's.", "hse06_gap_eV": 1.04, "r2scan_rvv10_gap_without_spin_orbit_coupling_eV": 0.31, "spin_orbit_coupling_included": true, "bare_ionisation_energy_eV": 5.55, "bare_electron_affinity_eV": 4.51}, "fit": "2 cells of Cu₂HgSiSe₄(010) on 3 of Ca₄P₂O(101), with [10-1] along [1-3-1], in 105.3 Å² and 233 atoms; the film is strained by +2.3% and −2.1% in the plane and +0.3% along its normal", "values": {"valence_offset_eV": -0.35, "conduction_offset_eV": -1.35, "work_of_separation_J_per_m2": 1.03, "shortest_distance_across_A": 2.13, "interface_dipole_eV": 1.86, "alignment": "staggered (type II), with the lower conduction edge in Cu₂HgSiSe₄ and the higher valence edge in Ca₄P₂O"}, "standard_errors": {}, "definitions": {"valence_offset_eV": "The film's valence edge less the substrate's.", "conduction_offset_eV": "The film's conduction edge less the substrate's.", "work_of_separation_J_per_m2": "The energy to part the interface into two relaxed slabs, with the film still strained.", "shortest_distance_across_A": "The shortest distance between an atom of the substrate and one of the film.", "interface_dipole_eV": "How far joining raises the film's levels against the substrate's, from where a common vacuum level puts them."}, "search": ["the learned potential PET-MAD, with D3's dispersion, relaxed 32 placings of 2 pairs of endings, and has a work of separation of 1.09 J/m² for this one", "Ca₄P₂O ends, before relaxing and in one cell of its face, in Ca, P at 0.8 Å, Ca at 1.4 Å, P at 2.0 Å", "Cu₂HgSiSe₄ ends, before relaxing and in one cell of its face, in Cu₂Se₂, SiSe at 1.0 Å, HgSe at 1.3 Å"], "other_endings": ["in the same DFT with Ca₄P₂O ending in CaO, Ca at 0.7 Å, P at 1.6 Å, Ca at 2.1 Å, which ranks 0.51 J/m² behind: valence offset −0.57 eV, conduction offset −1.57 eV, dipole +2.08 eV and work of separation 0.51 J/m², with a bare ionisation energy of 2.90 eV for Ca₄P₂O and Cu–O nearest across (its joined cell's furthest atom, of Se, moved 1.31 Å; less sure, for a field in a slab and a rearranged joined cell)"], "bonding": "shortest distance across 2.13 Å (Cu–P, the film's atom first); contacts within 1.17 times their covalent radii and 0.7 Å of both atoms' shortest: Cu–P 1.9 per nm² at 2.13–2.23 Å, Hg–P 0.9 per nm² at 2.47 Å, Se–Ca 7.6 per nm² at 2.80–3.38 Å, Cu–Ca 0.9 per nm² at 3.46 Å", "structure": {"cell_A": [[-6.724, -7.832, 0.0], [6.724, -7.832, 0.0], [0.0, 0.0, 60.48]], "symbols": "Ca O Ca P Ca P Ca Ca O Ca P Ca P Ca Ca O Ca P Ca P Ca Ca O Ca P Ca P Ca Ca O Ca P Ca P Ca Ca O Ca P Ca P Ca Ca O Ca P Ca P Ca Ca O Ca P Ca P Ca Ca O Ca P Ca P Ca Ca O Ca P Ca P Ca Ca O Ca P Ca P Ca Ca O Ca P Ca P Ca Ca O Ca P Ca P Ca Ca O Ca P Ca P Ca Ca O Ca P Ca P Ca Se Se Cu Cu Se Si Hg Se Se Hg Si Se Cu Cu Se Se Se Se Cu Cu Se Si Hg Se Se Hg Si Se Cu Cu Se Se Se Se Cu Cu Se Si Hg Se Se Hg Si Se Cu Cu Se Se Se Se Cu Cu Se Si Hg Se Se Hg Si Se Cu Cu Se Se Se Se Cu Cu Se Si Hg Se Se Hg Si Se Cu Cu Se Se Se Se Cu Cu Se Si Hg Se Se Hg Si Se Cu Cu Se Se Se Se Cu Cu Se Si Hg Se Se Hg Si Se Cu Cu Se Se Se Se Cu Cu Se Si Hg Se Se Hg Si Se Cu Cu Se Se", "substrate_atoms": 105, "positions_from_the_learned_potential_A": [[-0.01, -1.57, 6.6], [4.48, -8.83, 6.7], [-0.01, -6.87, 7.82], [-0.0, -4.04, 8.31], [4.48, -10.08, 8.66], [-0.01, -0.09, 9.37], [-2.24, -5.15, 10.23], [-0.0, -2.65, 10.91], [-2.24, -2.64, 10.91], [4.48, -8.04, 11.64], [0.0, -5.3, 12.46], [-2.24, -3.34, 13.05], [0.0, -1.39, 13.63], [-2.24, -6.47, 14.45], [0.0, -3.98, 15.19], [-2.24, -3.98, 15.19], [4.48, -9.32, 15.94], [-0.0, -6.58, 16.76], [-2.24, -4.62, 17.34], [-0.0, -2.67, 17.92], [-2.24, -7.76, 18.74], [0.0, -5.27, 19.49], [-2.24, -5.27, 19.49], [-2.24, -2.77, 20.23], [4.48, -7.86, 21.05], [-2.24, -5.91, 21.64], [0.0, -3.91, 22.18], [0.03, -1.14, 23.14], [-0.01, -6.61, 23.73], [-2.24, -6.58, 23.8], [-2.26, -3.98, 24.34], [4.53, -9.05, 25.26], [-2.27, -6.95, 26.1], [-0.05, -4.98, 26.04], [0.06, -2.34, 26.88], [-2.25, -9.4, 6.6], [-4.49, -8.83, 6.7], [4.48, -6.87, 7.82], [-2.24, -11.87, 8.31], [-4.48, -10.08, 8.66], [-2.25, -7.92, 9.37], [2.24, -5.15, 10.23], [-2.24, -10.48, 10.91], [2.24, -2.64, 10.91], [-4.48, -8.04, 11.64], [4.48, -5.3, 12.46], [2.24, -3.34, 13.05], [-2.24, -9.22, 13.63], [2.24, -6.47, 14.45], [-2.24, -11.81, 15.19], [2.24, -3.98, 15.19], [-4.48, -9.32, 15.94], [4.48, -6.58, 16.76], [2.24, -4.62, 17.34], [-2.24, -10.5, 17.92], [2.24, -7.76, 18.74], [4.48, -5.27, 19.49], [2.24, -5.27, 19.49], [2.24, -2.77, 20.23], [-4.48, -7.86, 21.05], [2.24, -5.91, 21.64], [-2.24, -11.74, 22.16], [-2.26, -8.98, 23.13], [4.49, -6.58, 23.75], [2.24, -6.57, 23.79], [2.28, -3.97, 24.32], [-4.46, -9.07, 25.26], [2.19, -6.9, 26.06], [-2.29, -12.85, 26.07], [-2.25, -10.31, 27.12], [2.24, -9.4, 6.6], [-0.01, -8.83, 6.7], [-4.49, -6.87, 7.82], [2.24, -11.87, 8.31], [-0.0, -10.08, 8.66], [2.24, -7.92, 9.37], [0.0, -12.98, 10.23], [2.24, -10.48, 10.91], [0.0, -10.48, 10.91], [-0.0, -8.04, 11.64], [-4.48, -5.3, 12.46], [-0.0, -11.17, 13.05], [2.24, -9.22, 13.63], [0.0, -14.31, 14.45], [2.24, -11.81, 15.19], [-0.0, -11.81, 15.19], [-0.0, -9.32, 15.94], [-4.48, -6.58, 16.76], [0.0, -12.46, 17.34], [2.24, -10.5, 17.92], [0.0, -15.59, 18.74], [-4.48, -5.27, 19.49], [-0.0, -13.1, 19.49], [-0.0, -10.61, 20.23], [-0.0, -7.86, 21.05], [0.0, -13.74, 21.64], [2.24, -11.73, 22.15], [2.25, -8.97, 23.09], [-4.48, -6.54, 23.78], [0.01, -14.32, 23.85], [0.01, -11.81, 24.36], [-0.04, -9.07, 25.31], [0.02, -14.67, 26.18], [2.33, -12.8, 26.12], [2.31, -10.09, 26.84], [-1.87, -11.27, 53.88], [4.86, -7.01, 53.88], [0.29, -11.22, 53.0], [0.29, -14.92, 53.0], [1.71, -13.07, 53.2], [3.99, -5.23, 52.76], [3.98, -9.14, 52.54], [1.26, -9.15, 52.44], [-2.18, -13.06, 50.52], [0.52, -13.06, 50.66], [0.58, -9.15, 50.26], [-1.71, -9.15, 50.05], [-2.84, -11.12, 49.3], [3.88, -7.17, 49.3], [1.48, -10.94, 49.17], [-5.25, -7.36, 49.17], [-1.89, -11.27, 47.07], [4.84, -7.02, 47.07], [0.52, -11.09, 46.95], [0.52, -15.03, 46.94], [1.64, -13.06, 46.15], [3.95, -5.23, 45.95], [3.86, -9.15, 45.73], [1.19, -9.15, 45.72], [-2.17, -13.06, 43.73], [0.5, -13.06, 43.72], [0.58, -9.15, 43.5], [-1.72, -9.15, 43.3], [-2.84, -11.12, 42.51], [3.88, -7.17, 42.5], [1.48, -10.94, 42.38], [-5.25, -7.36, 42.38], [-1.89, -11.27, 40.28], [4.84, -7.02, 40.28], [0.52, -11.09, 40.15], [0.52, -15.03, 40.15], [1.64, -13.06, 39.35], [3.95, -5.23, 39.15], [3.86, -9.15, 38.93], [1.19, -9.15, 38.93], [-2.17, -13.06, 36.93], [0.5, -13.06, 36.93], [0.58, -9.15, 36.71], [-1.72, -9.15, 36.51], [-2.84, -11.12, 35.71], [3.88, -7.17, 35.71], [1.48, -10.94, 35.58], [-5.25, -7.36, 35.58], [-1.89, -11.27, 33.48], [4.84, -7.02, 33.48], [0.49, -11.03, 33.39], [0.5, -14.97, 33.35], [1.72, -12.99, 32.72], [3.79, -5.24, 32.49], [3.87, -9.17, 32.06], [1.17, -9.09, 32.22], [-2.03, -13.0, 30.35], [0.51, -13.54, 30.51], [0.56, -9.22, 30.03], [-1.72, -9.04, 29.71], [4.17, -5.5, 28.13], [4.05, -7.42, 29.83], [0.94, -11.18, 29.01], [-5.24, -7.49, 28.83], [-1.87, -3.44, 53.88], [-1.87, -7.01, 53.88], [0.29, -3.39, 53.0], [0.29, -7.09, 53.0], [1.71, -5.24, 53.2], [-2.73, -5.23, 52.76], [-2.74, -9.14, 52.54], [-5.46, -9.15, 52.44], [-2.18, -5.23, 50.52], [0.52, -5.23, 50.66], [0.58, -1.32, 50.26], [5.01, -9.15, 50.05], [3.88, -11.12, 49.3], [-2.85, -7.17, 49.3], [1.48, -3.1, 49.17], [1.47, -7.36, 49.17], [-1.89, -3.44, 47.07], [-1.89, -7.02, 47.07], [0.52, -3.26, 46.95], [0.52, -7.2, 46.94], [1.64, -5.23, 46.15], [-2.78, -5.23, 45.95], [-2.86, -9.15, 45.73], [-5.53, -9.15, 45.72], [-2.17, -5.23, 43.73], [0.5, -5.23, 43.72], [0.58, -1.32, 43.5], [5.0, -9.15, 43.3], [3.88, -11.12, 42.51], [-2.85, -7.17, 42.5], [1.48, -3.1, 42.38], [1.47, -7.36, 42.38], [-1.89, -3.44, 40.28], [-1.89, -7.02, 40.28], [0.52, -3.26, 40.15], [0.52, -7.2, 40.15], [1.64, -5.23, 39.35], [-2.78, -5.23, 39.15], [-2.86, -9.15, 38.93], [-5.53, -9.15, 38.93], [-2.17, -5.23, 36.93], [0.5, -5.23, 36.93], [0.58, -1.32, 36.71], [5.0, -9.15, 36.51], [3.88, -11.12, 35.71], [-2.85, -7.17, 35.71], [1.48, -3.1, 35.58], [1.47, -7.36, 35.58], [-1.89, -3.44, 33.48], [-1.89, -7.02, 33.48], [0.53, -3.41, 33.38], [0.52, -7.06, 33.38], [1.57, -5.24, 32.26], [-2.73, -5.23, 32.34], [-2.94, -9.17, 32.21], [-5.58, -9.16, 32.26], [-2.15, -4.99, 30.09], [0.1, -5.37, 28.47], [0.73, -1.5, 30.03], [5.23, -9.42, 29.5], [-3.78, -4.97, 28.26], [-2.97, -7.08, 29.43], [1.87, -3.18, 29.08], [1.82, -7.62, 28.92]], "relaxed_positions_A": [[-0.01, -1.57, 6.6], [4.48, -8.83, 6.7], [-0.01, -6.87, 7.82], [-0.0, -4.04, 8.31], [4.48, -10.08, 8.66], [-0.01, -0.09, 9.37], [-2.24, -5.15, 10.23], [0.0, -2.65, 10.91], [-2.24, -2.64, 10.91], [4.48, -8.04, 11.64], [0.0, -5.3, 12.46], [-2.24, -3.34, 13.05], [0.0, -1.39, 13.63], [-2.24, -6.47, 14.45], [0.0, -3.98, 15.19], [-2.24, -3.98, 15.19], [4.48, -9.32, 15.94], [0.0, -6.58, 16.76], [-2.24, -4.62, 17.34], [0.0, -2.67, 17.92], [-2.24, -7.76, 18.74], [0.0, -5.27, 19.49], [-2.24, -5.27, 19.49], [-2.24, -2.77, 20.23], [4.48, -7.86, 21.05], [-2.24, -5.91, 21.64], [0.0, -3.92, 22.2], [0.02, -1.14, 23.11], [-0.01, -6.62, 23.72], [-2.24, -6.58, 23.8], [-2.27, -3.96, 24.33], [4.53, -9.04, 25.3], [-2.25, -6.94, 26.08], [-0.05, -4.97, 26.04], [0.04, -2.33, 26.88], [-2.25, -9.4, 6.6], [-4.49, -8.83, 6.7], [4.48, -6.87, 7.82], [-2.24, -11.87, 8.31], [-4.48, -10.08, 8.66], [-2.25, -7.92, 9.37], [2.24, -5.15, 10.23], [-2.24, -10.48, 10.91], [2.24, -2.64, 10.91], [-4.48, -8.04, 11.64], [4.48, -5.3, 12.46], [2.24, -3.34, 13.05], [-2.24, -9.22, 13.63], [2.24, -6.47, 14.45], [-2.24, -11.81, 15.19], [2.24, -3.98, 15.19], [-4.48, -9.32, 15.94], [4.48, -6.58, 16.76], [2.24, -4.62, 17.34], [-2.24, -10.5, 17.92], [2.24, -7.76, 18.74], [4.48, -5.27, 19.49], [2.24, -5.27, 19.49], [2.24, -2.77, 20.23], [-4.48, -7.86, 21.05], [2.24, -5.91, 21.64], [-2.24, -11.75, 22.17], [-2.26, -8.98, 23.1], [4.49, -6.59, 23.75], [2.24, -6.58, 23.79], [2.27, -3.97, 24.31], [-4.46, -9.07, 25.29], [2.2, -6.92, 26.06], [-2.3, -12.84, 26.09], [-2.32, -10.26, 27.05], [2.24, -9.4, 6.6], [-0.01, -8.83, 6.7], [-4.49, -6.87, 7.82], [2.24, -11.87, 8.31], [-0.0, -10.08, 8.66], [2.24, -7.92, 9.37], [0.0, -12.98, 10.23], [2.24, -10.48, 10.91], [0.0, -10.48, 10.91], [0.0, -8.04, 11.64], [-4.48, -5.3, 12.46], [0.0, -11.17, 13.05], [2.24, -9.22, 13.63], [0.0, -14.31, 14.45], [2.24, -11.81, 15.19], [0.0, -11.81, 15.19], [0.0, -9.32, 15.94], [-4.48, -6.58, 16.76], [0.0, -12.46, 17.34], [2.24, -10.5, 17.92], [0.0, -15.59, 18.74], [-4.48, -5.27, 19.49], [0.0, -13.1, 19.49], [0.0, -10.61, 20.23], [0.0, -7.86, 21.05], [0.0, -13.74, 21.64], [2.24, -11.74, 22.17], [2.25, -8.97, 23.05], [-4.48, -6.55, 23.78], [0.01, -14.31, 23.86], [0.01, -11.8, 24.36], [-0.05, -9.06, 25.33], [0.02, -14.66, 26.17], [2.34, -12.81, 26.15], [2.28, -10.1, 26.83], [-1.89, -11.3, 53.91], [4.84, -7.04, 53.91], [0.28, -11.24, 53.04], [0.27, -14.94, 53.04], [1.7, -13.09, 53.24], [3.98, -5.25, 52.8], [3.96, -9.16, 52.58], [1.25, -9.17, 52.47], [-2.19, -13.08, 50.56], [0.5, -13.09, 50.7], [0.57, -9.17, 50.3], [-1.73, -9.17, 50.09], [-2.86, -11.14, 49.34], [3.86, -7.2, 49.34], [1.46, -10.96, 49.21], [-5.27, -7.38, 49.21], [-1.9, -11.3, 47.11], [4.82, -7.04, 47.11], [0.5, -11.11, 46.98], [0.5, -15.06, 46.98], [1.63, -13.08, 46.19], [3.93, -5.25, 45.98], [3.84, -9.17, 45.77], [1.18, -9.17, 45.76], [-2.19, -13.09, 43.76], [0.48, -13.08, 43.76], [0.57, -9.17, 43.54], [-1.74, -9.17, 43.34], [-2.86, -11.14, 42.54], [3.86, -7.2, 42.54], [1.46, -10.96, 42.41], [-5.27, -7.38, 42.42], [-1.9, -11.3, 40.32], [4.82, -7.04, 40.32], [0.5, -11.11, 40.19], [0.5, -15.06, 40.19], [1.63, -13.08, 39.39], [3.93, -5.25, 39.19], [3.84, -9.17, 38.97], [1.18, -9.17, 38.97], [-2.19, -13.09, 36.97], [0.48, -13.08, 36.97], [0.57, -9.17, 36.75], [-1.74, -9.17, 36.55], [-2.86, -11.14, 35.75], [3.86, -7.2, 35.75], [1.46, -10.96, 35.62], [-5.27, -7.38, 35.62], [-1.9, -11.3, 33.52], [4.82, -7.04, 33.52], [0.48, -11.04, 33.41], [0.49, -15.0, 33.38], [1.71, -13.02, 32.78], [3.78, -5.26, 32.51], [3.87, -9.18, 32.11], [1.18, -9.1, 32.26], [-2.02, -13.01, 30.38], [0.52, -13.56, 30.54], [0.59, -9.25, 30.05], [-1.71, -9.08, 29.72], [4.14, -5.41, 28.17], [4.06, -7.4, 29.74], [1.0, -11.21, 29.06], [-5.25, -7.5, 28.86], [-1.89, -3.46, 53.91], [-1.88, -7.04, 53.91], [0.28, -3.41, 53.04], [0.27, -7.11, 53.04], [1.7, -5.26, 53.24], [-2.74, -5.25, 52.8], [-2.76, -9.16, 52.58], [-5.48, -9.17, 52.47], [-2.19, -5.25, 50.56], [0.5, -5.26, 50.7], [0.57, -1.34, 50.3], [5.0, -9.17, 50.09], [3.87, -11.14, 49.34], [-2.86, -7.2, 49.34], [1.46, -3.13, 49.21], [1.46, -7.38, 49.21], [-1.9, -3.46, 47.11], [-1.9, -7.04, 47.11], [0.5, -3.28, 46.98], [0.5, -7.23, 46.98], [1.63, -5.25, 46.19], [-2.79, -5.25, 45.98], [-2.88, -9.17, 45.77], [-5.55, -9.17, 45.76], [-2.19, -5.25, 43.76], [0.48, -5.25, 43.76], [0.57, -1.34, 43.54], [4.99, -9.17, 43.34], [3.87, -11.14, 42.54], [-2.86, -7.2, 42.54], [1.46, -3.13, 42.41], [1.46, -7.38, 42.42], [-1.9, -3.46, 40.32], [-1.9, -7.04, 40.32], [0.5, -3.28, 40.19], [0.5, -7.23, 40.19], [1.63, -5.25, 39.39], [-2.79, -5.25, 39.19], [-2.88, -9.17, 38.97], [-5.55, -9.17, 38.97], [-2.19, -5.25, 36.97], [0.48, -5.25, 36.97], [0.57, -1.34, 36.75], [4.99, -9.17, 36.55], [3.87, -11.14, 35.75], [-2.86, -7.2, 35.75], [1.46, -3.13, 35.62], [1.46, -7.38, 35.62], [-1.9, -3.46, 33.52], [-1.9, -7.04, 33.52], [0.51, -3.41, 33.41], [0.5, -7.08, 33.42], [1.55, -5.25, 32.31], [-2.75, -5.25, 32.36], [-2.9, -9.19, 32.19], [-5.55, -9.18, 32.3], [-2.15, -5.04, 30.12], [0.12, -5.38, 28.47], [0.72, -1.51, 30.07], [5.19, -9.44, 29.61], [-3.76, -5.0, 28.29], [-2.97, -7.14, 29.46], [1.84, -3.2, 29.11], [1.8, -7.62, 28.95]], "largest_force_eV_per_A": 0.034}, "notes_on_the_results": {"warnings": ["The joined cell has rearranged, moving an atom of Cu in Cu₂HgSiSe₄ by 2.3 Å, and another search could end elsewhere.", "The crystals have begun to react or mix, and the values include that. These atoms have lost at least half of their shortest bonds to their own crystal, and are bonded to the other: 1 Cu of Cu₂HgSiSe₄ (from Se to P) and 1 Se of Cu₂HgSiSe₄ (from Cu to Ca)."]}, "run_times": ["structure search with the learned potential PET-MAD and D3 (233 atoms): 652 s on 16 vCPUs (AMD EPYC).", "r²SCAN+rVV10 potentials and edges of a bulk crystal in our DFT code, 2 runs (7 to 16 atoms): 5 to 11 s each on 16 vCPUs (AMD EPYC).", "HSE06 band edges of a bulk crystal in our DFT code, 2 runs (7 to 16 atoms): 6 to 12 s each on 16 vCPUs (AMD EPYC).", "r²SCAN+rVV10 relaxation of a slab in our DFT code, 5 runs (105 to 233 atoms): 85 to 5,011 s each on 16 vCPUs (Intel Xeon).", "r²SCAN+rVV10 single point of a slab in our DFT code, 5 runs (105 to 233 atoms): 42 to 1,043 s each on 16 vCPUs (Intel Xeon)."]}